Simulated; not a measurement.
{"material": "Pm-3m NdZn(100) on Pnma SrTa₂O₆(001)", "family": "metals on semiconductors and insulators", "design": {"substrate": "SrTa2O6", "film": "NdZn", "fit": 1}, "method": "One abrupt interface between two stoichiometric slabs in vacuum, at 0 K, with the film strained to the substrate. Indices are on the axes of each space group's standard setting. Each crystal was relaxed beforehand in r²SCAN+rVV10 in VASP. The learned potential PET-MAD ranked its faces and endings, and with D3 chose the arrangement, and but for magnetic metals and some other magnets set the film's thinning and inner displacements and each slab's far face, which DFT holds as they are. r²SCAN+rVV10 in our DFT code (PAW, 480 eV, dipole correction) relaxed up to 6 Å on each side of the interface, and the same atoms of each slab alone, for up to three pairs of endings. The values are those of the pair with the highest work of separation less the cost of its two cuts, which is the potential's less what the bare slabs gain in DFT. Band edges are those of the unstrained bulk crystals in HSE06, plus any spin–orbit shift from r²SCAN in VASP, lined up by the atoms' potentials in each slab's middle, and followed to the interface along any field there.", "check_against_measurements": {"summary": "The barriers were compared with published measurements on 249 pairs, whatever face was measured and with a pair's two barriers related by its measured gap, and were 0.45 eV off for electrons and 0.53 for holes (root mean square), with the largest misses on wide gaps. Their differences between two substrates under one metal beat predicting none, though for electrons only narrowly without the gaps of over 5 eV, but those between two metals on one substrate didn't: they were 0.44 eV off against 0.38, though 70% of those measured at 0.2 eV or more had the right sign. The works were compared with those of 62 pairs, mostly from liquid drops on ceramics or glass and then raised by 28% (the median by which the solid metals' calculated surface energies exceed their liquids' measured surface tensions), and were 0.76 J/m² too high on average, most of all on nitrides, SiC and diamond, and their differences were worse than predicting none (1.04 against 0.54 J/m²). The dipole is unchecked. Where two metals' barriers were calculated to differ by 0.65 eV or more, the measured difference was typically a third of that, so a ranking of metals is the calculation's, and may not hold in real contacts. The 25 electron barriers that were calculated at 0.6 eV or less, with 1.5 eV or more for holes, were 0.5 eV too low on average. About a fifth of the library was added after this comparison: most of its magnets, ordered alloys and semimetals, every crystal of over 24 atoms, and those with Pr, Nd or a noble gas. Eleven electron barriers with those metals, seven of them Cr's, were then 0.77 eV off, or 0.43 without Cr on BN, which was 2.2 eV too low. Three more were stopped unfinished.", "properties": {"electron barrier": {"bar": "missed, with an error in a change of substrate of 0.63 eV, against a bar of 0.40 and 1.31 for predicting no change", "least_change_taken_as_resolved": "0.65 eV"}, "hole barrier": {"bar": "missed, with an error in a change of substrate of 0.80 eV, against a bar of 0.40 and 1.71 for predicting no change", "least_change_taken_as_resolved": "0.8 eV"}}, "failed": {"a barrier's change between two metals on one substrate": "an error of 0.44 eV, against a bar of 0.40 and 0.38 for predicting no change", "work of separation": "an error in a change of 1.04 J/m², against a bar of 0.45 and 0.54 for predicting no change"}}, "known_limit": "Against measurements of liquid metals on crystals with a gap, this method's works of separation did worse than predicting no change. They are those of ideal, clean faces, and can be many times the measured ones, above all on diamond, SiC and nitrides.", "warnings": ["The 4f electrons of Nd are held in the core, as for a trivalent atom, by pslibrary's PAW files with an added f projector that was set by agreement with VASP.", "Only those faces of SrTa₂O₆ that have small cells were tried, so it may have one of lower energy.", "Nothing tests how far the two crystals would react in time, or whether this interface could be grown. Other faces, endings or oxygen contents can give very different values."], "caution": "Some of these results are doubtful; see the notes after them.", "substrate": {"formula": "SrTa2O6", "space_group": "Pnma", "lattice_lengths_A": [11.004, 7.622, 5.608], "face": "(001)", "cells_in_the_ending": 1, "outer_planes_before_relaxing": "O₂, O₃ at 0.4 Å, SrTa₂O at 1.0 Å, SrTa₂O at 1.4 Å", "on_the_relaxed_bare_face": "each element's outermost atom lies at a depth of 0.0 Å for O, 1.0 Å for Ta and 1.1 Å for Sr", "hse06_gap_eV": 4.8, "r2scan_rvv10_gap_without_spin_orbit_coupling_eV": 3.81, "spin_orbit_coupling_included": true, "bare_ionisation_energy_eV": 7.7, "bare_electron_affinity_eV": 2.9}, "film": {"formula": "NdZn", "space_group": "Pm-3m", "lattice_lengths_A": [3.652, 3.652, 3.652], "face": "(100)", "cells_in_the_ending": 1, "outer_planes_before_relaxing": "Nd, Zn at 1.8 Å", "on_the_relaxed_bare_face": "each element's outermost atom lies at a depth of 0.0 Å for Nd and 1.6 Å for Zn", "note": "The lattice lengths are the unstrained crystal's, and the bare levels the strained film's.", "bare_work_function_eV": 2.93}, "fit": "6 cells of NdZn(100) on 1 of SrTa₂O₆(001), with [010] along [010], in 83.9 Å² and 174 atoms; the film is strained by +4.4% and +0.4% in the plane and −3.8% along its normal", "values": {"electron_barrier_eV": 0.19, "hole_barrier_eV": 4.61, "work_of_separation_J_per_m2": 1.77, "shortest_distance_across_A": 2.36, "interface_dipole_eV": -0.16}, "standard_errors": {"electron_barrier_eV": 0.2, "hole_barrier_eV": 0.2, "interface_dipole_eV": 0.2}, "definitions": {"electron_barrier_eV": "The substrate's conduction edge less the Fermi level.", "hole_barrier_eV": "The Fermi level less the substrate's valence edge.", "work_of_separation_J_per_m2": "The energy to part the interface into two relaxed slabs, with the film still strained.", "shortest_distance_across_A": "The shortest distance between an atom of the substrate and one of the film.", "interface_dipole_eV": "How far joining raises the film's levels against the substrate's, from where a common vacuum level puts them.", "standard_errors": "Rough allowances for tied endings, a field in a slab, charge in r²SCAN's bands or a semimetal's gap on the k-mesh. They aren't statistical, and leave out the method's own error."}, "search": ["the learned potential PET-MAD, with D3's dispersion, relaxed 32 placings of 2 pairs of endings, and has a work of separation of 1.75 J/m² for this one", "SrTa₂O₆ ends, before relaxing and in one cell of its face, in O₂, O₃ at 0.4 Å, SrTa₂O at 1.0 Å, SrTa₂O at 1.4 Å", "NdZn ends, before relaxing and in one cell of its face, in Nd, Zn at 1.8 Å", "the potential has no spin, and was given La in place of Nd"], "other_endings": ["in the same DFT with NdZn ending in Zn, Nd at 1.8 Å, which ranks 0.22 J/m² behind: electron barrier 0.26 eV, hole barrier 4.54 eV, dipole +0.95 eV and work of separation 1.52 J/m², with a bare work function of 4.10 eV for NdZn and Zn–O nearest across (its joined cell's furthest atom, of Zn, moved 2.62 Å; less sure, for charge in r²SCAN's own bands, a rearranged joined cell and a slab that may have changed form)"], "bonding": "shortest distance across 2.36 Å (Nd–O, the film's atom first); contacts within 1.17 times their covalent radii and 0.7 Å of both atoms' shortest: Nd–O 16.7 per nm² at 2.36–2.89 Å", "structure": {"cell_A": [[7.622, 0.0, 0.0], [0.0, 11.004, 0.0], [0.0, 0.0, 48.0]], "symbols": "O O O O O Sr Ta Ta O O Ta Ta Sr O O O O O O O O O O Sr Ta Ta O O Ta Ta Sr O O O O O O O O O O Sr Ta Ta O O Ta Ta Sr O O O O O O O O O O Sr Ta Ta O O Ta Ta Sr O O O O O O O O O O Sr Ta Ta O O Ta Ta Sr O O O O O O O O O O Sr Ta Ta O O Ta Ta Sr O O O O O O O O O O Sr Ta Ta O O Ta Ta Sr O O O O O Zn Nd Zn Nd Zn Nd Zn Nd Zn Nd Zn Nd Zn Nd Zn Nd Zn Nd Zn Nd Zn Nd Zn Nd Zn Nd Zn Nd Zn Nd Zn Nd Zn Nd Zn Nd Zn Nd Zn Nd Zn Nd Zn Nd Zn Nd Zn Nd", "substrate_atoms": 126, "positions_from_the_learned_potential_A": [[7.49, 0.22, 7.28], [3.93, 0.22, 7.28], [1.91, 9.26, 7.59], [3.98, 3.35, 7.73], [7.45, 3.35, 7.72], [1.91, 5.9, 8.43], [0.06, 9.56, 8.25], [3.75, 9.56, 8.25], [1.9, 1.53, 8.61], [5.72, 9.22, 8.11], [7.61, 1.73, 8.5], [3.83, 1.73, 8.5], [5.72, 4.84, 8.71], [3.55, 7.7, 9.07], [0.26, 7.7, 9.07], [5.71, 1.45, 9.07], [0.22, 10.49, 9.79], [3.59, 10.49, 9.79], [0.26, 5.18, 9.97], [3.55, 5.18, 9.97], [5.72, 6.85, 10.42], [3.57, 2.3, 10.47], [0.24, 2.3, 10.47], [5.72, 10.75, 11.04], [7.58, 7.1, 10.96], [3.86, 7.09, 10.96], [5.72, 3.94, 11.07], [1.91, 7.1, 11.25], [0.03, 3.92, 11.43], [3.78, 3.92, 11.43], [1.9, 0.52, 11.36], [4.2, 8.65, 11.99], [7.24, 8.65, 11.99], [1.91, 4.04, 12.0], [7.39, 5.79, 12.42], [4.05, 5.79, 12.42], [7.36, 0.27, 12.79], [4.08, 0.27, 12.79], [1.91, 9.58, 13.23], [4.19, 3.16, 13.24], [7.24, 3.16, 13.24], [1.91, 5.94, 13.8], [0.03, 9.44, 13.8], [3.78, 9.44, 13.8], [1.91, 1.62, 13.83], [5.72, 9.39, 14.2], [7.59, 1.57, 14.23], [3.84, 1.57, 14.23], [5.72, 5.07, 14.23], [3.43, 7.84, 14.8], [0.38, 7.84, 14.8], [5.72, 1.43, 14.81], [0.26, 10.74, 15.24], [3.55, 10.74, 15.24], [0.26, 5.24, 15.6], [3.55, 5.24, 15.6], [5.72, 6.93, 16.03], [3.43, 2.34, 16.04], [0.38, 2.34, 16.04], [5.72, 10.57, 16.61], [7.59, 7.07, 16.61], [3.84, 7.07, 16.61], [5.72, 3.89, 16.64], [1.91, 7.12, 17.0], [0.03, 3.93, 17.03], [3.78, 3.93, 17.03], [1.91, 0.44, 17.04], [4.19, 8.66, 17.6], [7.24, 8.66, 17.6], [1.91, 4.07, 17.61], [7.36, 5.77, 18.04], [4.08, 5.77, 18.04], [7.36, 0.27, 18.4], [4.08, 0.27, 18.4], [1.91, 9.58, 18.84], [4.19, 3.16, 18.84], [7.24, 3.16, 18.84], [1.91, 5.94, 19.41], [0.03, 9.44, 19.41], [3.78, 9.44, 19.41], [1.91, 1.62, 19.44], [5.72, 9.39, 19.81], [7.59, 1.57, 19.84], [3.84, 1.57, 19.84], [5.72, 5.07, 19.84], [3.43, 7.84, 20.41], [0.38, 7.84, 20.41], [5.72, 1.43, 20.41], [0.26, 10.74, 20.85], [3.55, 10.74, 20.85], [0.26, 5.26, 21.21], [3.55, 5.26, 21.2], [5.72, 6.97, 21.69], [3.4, 2.31, 21.68], [0.4, 2.31, 21.68], [5.72, 10.6, 22.23], [7.59, 7.11, 22.2], [3.84, 7.11, 22.2], [5.72, 3.95, 22.35], [1.9, 7.18, 22.61], [0.07, 3.92, 22.59], [3.74, 3.92, 22.58], [1.9, 0.33, 22.64], [4.19, 8.65, 23.34], [7.24, 8.65, 23.34], [1.9, 4.13, 23.22], [7.4, 5.79, 23.66], [4.02, 5.79, 23.66], [7.37, 0.23, 24.14], [4.06, 0.23, 24.14], [1.91, 9.54, 24.66], [4.12, 3.1, 24.39], [7.32, 3.11, 24.39], [1.9, 6.1, 24.87], [0.03, 9.35, 25.15], [3.79, 9.35, 25.15], [1.91, 1.75, 25.55], [5.72, 9.25, 25.69], [7.58, 1.61, 25.54], [3.86, 1.61, 25.54], [5.71, 4.84, 25.06], [3.47, 7.79, 26.21], [0.34, 7.79, 26.21], [5.72, 1.72, 26.24], [0.15, 10.75, 26.58], [3.66, 10.75, 26.58], [0.0, 9.08, 40.72], [5.72, 10.92, 39.07], [7.62, 9.08, 37.22], [5.71, 10.92, 35.35], [7.62, 9.09, 33.59], [5.71, 10.96, 31.79], [7.54, 9.05, 29.9], [5.72, 10.84, 27.98], [0.0, 5.41, 40.72], [5.72, 7.25, 39.07], [7.62, 5.42, 37.22], [5.71, 7.25, 35.35], [7.62, 5.42, 33.59], [5.71, 7.22, 31.61], [7.54, 5.53, 29.64], [5.71, 7.45, 27.61], [0.0, 1.74, 40.72], [5.72, 3.58, 39.07], [7.62, 1.75, 37.22], [5.71, 3.58, 35.35], [7.62, 1.75, 33.59], [5.71, 3.67, 31.86], [7.61, 1.74, 30.0], [5.72, 3.36, 28.32], [3.81, 9.08, 40.72], [1.9, 10.92, 39.07], [3.81, 9.08, 37.22], [1.9, 10.92, 35.35], [3.81, 9.09, 33.59], [1.89, 10.83, 31.81], [3.88, 9.06, 29.89], [1.91, 0.19, 28.16], [3.81, 5.41, 40.72], [1.9, 7.25, 39.07], [3.81, 5.42, 37.22], [1.9, 7.25, 35.35], [3.81, 5.42, 33.59], [1.89, 7.2, 31.81], [3.89, 5.53, 29.64], [1.9, 7.42, 28.17], [3.81, 1.74, 40.72], [1.9, 3.58, 39.07], [3.81, 1.75, 37.22], [1.9, 3.58, 35.35], [3.81, 1.75, 33.59], [1.9, 3.63, 31.59], [3.83, 1.74, 30.0], [1.9, 3.5, 27.93]], "relaxed_positions_A": [[7.49, 0.22, 7.28], [3.93, 0.22, 7.28], [1.91, 9.26, 7.59], [3.98, 3.35, 7.73], [7.45, 3.35, 7.72], [1.91, 5.9, 8.43], [0.06, 9.56, 8.25], [3.75, 9.56, 8.25], [1.9, 1.53, 8.61], [5.72, 9.22, 8.11], [7.61, 1.73, 8.5], [3.83, 1.73, 8.5], [5.72, 4.84, 8.71], [3.55, 7.7, 9.07], [0.26, 7.7, 9.07], [5.71, 1.45, 9.07], [0.22, 10.49, 9.79], [3.59, 10.49, 9.79], [0.26, 5.18, 9.97], [3.55, 5.18, 9.97], [5.72, 6.85, 10.42], [3.57, 2.3, 10.47], [0.24, 2.3, 10.47], [5.72, 10.75, 11.04], [7.58, 7.1, 10.96], [3.86, 7.09, 10.96], [5.72, 3.94, 11.07], [1.91, 7.1, 11.25], [0.03, 3.92, 11.43], [3.78, 3.92, 11.43], [1.9, 0.52, 11.36], [4.2, 8.65, 11.99], [7.24, 8.65, 11.99], [1.91, 4.04, 12.0], [7.39, 5.79, 12.42], [4.05, 5.79, 12.42], [7.36, 0.27, 12.79], [4.08, 0.27, 12.79], [1.91, 9.58, 13.23], [4.19, 3.16, 13.24], [7.24, 3.16, 13.24], [1.91, 5.94, 13.8], [0.03, 9.44, 13.8], [3.78, 9.44, 13.8], [1.91, 1.62, 13.83], [5.72, 9.39, 14.2], [7.59, 1.57, 14.23], [3.84, 1.57, 14.23], [5.72, 5.07, 14.23], [3.43, 7.84, 14.8], [0.38, 7.84, 14.8], [5.72, 1.43, 14.81], [0.26, 10.74, 15.24], [3.55, 10.74, 15.24], [0.26, 5.24, 15.6], [3.55, 5.24, 15.6], [5.72, 6.93, 16.03], [3.43, 2.34, 16.04], [0.38, 2.34, 16.04], [5.72, 10.57, 16.61], [7.59, 7.07, 16.61], [3.84, 7.07, 16.61], [5.72, 3.89, 16.64], [1.91, 7.12, 17.0], [0.03, 3.93, 17.03], [3.78, 3.93, 17.03], [1.91, 0.44, 17.04], [4.19, 8.66, 17.6], [7.24, 8.66, 17.6], [1.91, 4.07, 17.61], [7.36, 5.77, 18.04], [4.08, 5.77, 18.04], [7.36, 0.27, 18.4], [4.08, 0.27, 18.4], [1.91, 9.58, 18.84], [4.19, 3.16, 18.84], [7.24, 3.16, 18.84], [1.91, 5.94, 19.41], [0.03, 9.44, 19.41], [3.78, 9.44, 19.41], [1.91, 1.62, 19.44], [5.72, 9.39, 19.81], [7.59, 1.57, 19.84], [3.84, 1.57, 19.84], [5.72, 5.07, 19.84], [3.43, 7.84, 20.41], [0.38, 7.84, 20.41], [5.72, 1.43, 20.41], [0.26, 10.74, 20.85], [3.55, 10.74, 20.85], [0.25, 5.27, 21.19], [3.56, 5.27, 21.19], [5.72, 6.97, 21.66], [3.39, 2.31, 21.63], [0.42, 2.31, 21.63], [5.72, 10.64, 22.29], [7.59, 7.06, 22.21], [3.84, 7.06, 22.21], [5.72, 3.92, 22.31], [1.91, 7.16, 22.63], [0.06, 3.9, 22.61], [3.75, 3.9, 22.61], [1.91, 0.36, 22.64], [4.2, 8.64, 23.3], [7.24, 8.64, 23.3], [1.91, 4.17, 23.16], [7.38, 5.76, 23.66], [4.06, 5.76, 23.66], [7.4, 0.27, 24.18], [4.03, 0.27, 24.18], [1.91, 9.54, 24.61], [4.02, 3.0, 24.32], [7.41, 3.0, 24.32], [1.91, 6.03, 24.88], [0.02, 9.39, 25.09], [3.79, 9.39, 25.09], [1.9, 1.96, 26.0], [5.72, 9.28, 25.7], [7.61, 1.62, 25.7], [3.82, 1.62, 25.7], [5.72, 4.64, 25.08], [3.47, 7.84, 26.18], [0.34, 7.84, 26.18], [5.72, 1.83, 26.19], [0.21, 10.73, 26.57], [3.6, 10.74, 26.57], [0.01, 9.13, 40.48], [5.72, 10.97, 38.83], [7.63, 9.14, 36.97], [5.72, 10.97, 35.11], [7.62, 9.14, 33.35], [5.72, 11.02, 31.57], [7.54, 9.09, 29.81], [5.72, 10.9, 27.91], [0.01, 5.47, 40.48], [5.72, 7.3, 38.83], [7.63, 5.47, 36.97], [5.72, 7.31, 35.11], [7.62, 5.47, 33.35], [5.71, 7.27, 31.47], [7.53, 5.56, 29.6], [5.72, 7.46, 27.5], [0.01, 1.8, 40.48], [5.72, 3.63, 38.83], [7.63, 1.8, 36.97], [5.72, 3.64, 35.11], [7.62, 1.8, 33.35], [5.72, 3.68, 31.68], [7.6, 1.8, 29.88], [5.71, 3.38, 28.15], [3.82, 9.13, 40.48], [1.91, 10.97, 38.83], [3.82, 9.14, 36.97], [1.9, 10.97, 35.11], [3.81, 9.14, 33.35], [1.9, 10.93, 31.62], [3.89, 9.09, 29.81], [1.91, 0.07, 28.19], [3.82, 5.47, 40.48], [1.91, 7.3, 38.83], [3.82, 5.47, 36.97], [1.9, 7.31, 35.11], [3.81, 5.47, 33.35], [1.9, 7.23, 31.54], [3.9, 5.56, 29.6], [1.91, 7.44, 28.03], [3.82, 1.8, 40.48], [1.91, 3.63, 38.83], [3.82, 1.8, 36.97], [1.9, 3.64, 35.11], [3.81, 1.8, 33.35], [1.91, 3.64, 31.57], [3.83, 1.8, 29.88], [1.9, 3.52, 27.99]], "largest_force_eV_per_A": 0.058}, "notes_on_the_results": {"warnings": ["The Fermi level has reached r²SCAN's own conduction band, whose carriers hold it back, so the barriers are less sure. The edges are read just behind the relaxed atoms."]}, "run_times": ["structure search with the learned potential PET-MAD and D3 (174 atoms): 479 s on 16 vCPUs (AMD EPYC).", "r²SCAN+rVV10 potentials and edges of a bulk crystal in our DFT code (36 atoms): 10 s on 16 vCPUs (AMD EPYC).", "HSE06 band edges of a bulk crystal in our DFT code (36 atoms): 20 s on 60 vCPUs (AMD EPYC).", "r²SCAN+rVV10 relaxation of a slab in our DFT code, 2 runs (126 to 174 atoms): 172 to 907 s each on 16 vCPUs (Intel Xeon).", "r²SCAN+rVV10 single point of a slab in our DFT code (174 atoms): 200 s on 60 vCPUs (AMD EPYC).", "r²SCAN+rVV10 single point of a slab in our DFT code (126 atoms): 269 s on 16 vCPUs (Intel Xeon).", "r²SCAN+rVV10 relaxation of a slab in our DFT code, 5 runs (48 to 174 atoms): 309 to 5,392 s each on 16 vCPUs (Intel Xeon).", "r²SCAN+rVV10 single point of a slab in our DFT code, 2 runs (48 atoms): 253 to 369 s each on 16 vCPUs (Intel Xeon).", "r²SCAN+rVV10 single point of a slab in our DFT code (174 atoms): 2,068 s on 60 vCPUs (Intel Xeon)."]}